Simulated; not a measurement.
{"material": "P4/mmm FeNi(001) on I4/mmm Ba₂ZnN₂(001)", "family": "metals on semiconductors and insulators", "design": {"substrate": "Ba2ZnN2", "film": "FeNi", "fit": 1}, "method": "One abrupt interface between two stoichiometric slabs in vacuum, at 0 K, with the film strained to the substrate. Indices are on the axes of each space group's standard setting. Each crystal was relaxed beforehand in r²SCAN+rVV10 in VASP. The learned potential PET-MAD ranked its faces and endings, and with D3 chose the arrangement, and but for magnetic metals and some other magnets set the film's thinning and inner displacements and each slab's far face, which DFT holds as they are. r²SCAN+rVV10 in our DFT code (PAW, 480 eV, dipole correction) relaxed up to 6 Å on each side of the interface, and the same atoms of each slab alone, for up to three pairs of endings. The values are those of the pair with the highest work of separation less the cost of its two cuts, which is the potential's less what the bare slabs gain in DFT. Band edges are those of the unstrained bulk crystals in HSE06, plus any spin–orbit shift from r²SCAN in VASP, lined up by the atoms' potentials in each slab's middle, and followed to the interface along any field there.", "check_against_measurements": {"summary": "The barriers were compared with published measurements on 249 pairs, whatever face was measured and with a pair's two barriers related by its measured gap, and were 0.45 eV off for electrons and 0.53 for holes (root mean square), with the largest misses on wide gaps. Their differences between two substrates under one metal beat predicting none, though for electrons only narrowly without the gaps of over 5 eV, but those between two metals on one substrate didn't: they were 0.44 eV off against 0.38, though 70% of those measured at 0.2 eV or more had the right sign. The works were compared with those of 62 pairs, mostly from liquid drops on ceramics or glass and then raised by 28% (the median by which the solid metals' calculated surface energies exceed their liquids' measured surface tensions), and were 0.76 J/m² too high on average, most of all on nitrides, SiC and diamond, and their differences were worse than predicting none (1.04 against 0.54 J/m²). The dipole is unchecked. Where two metals' barriers were calculated to differ by 0.65 eV or more, the measured difference was typically a third of that, so a ranking of metals is the calculation's, and may not hold in real contacts. The 25 electron barriers that were calculated at 0.6 eV or less, with 1.5 eV or more for holes, were 0.5 eV too low on average. About a fifth of the library was added after this comparison: most of its magnets, ordered alloys and semimetals, every crystal of over 24 atoms, and those with Pr, Nd or a noble gas. Eleven electron barriers with those metals, seven of them Cr's, were then 0.77 eV off, or 0.43 without Cr on BN, which was 2.2 eV too low. Three more were stopped unfinished.", "properties": {"electron barrier": {"bar": "missed, with an error in a change of substrate of 0.63 eV, against a bar of 0.40 and 1.31 for predicting no change", "least_change_taken_as_resolved": "0.65 eV"}, "hole barrier": {"bar": "missed, with an error in a change of substrate of 0.80 eV, against a bar of 0.40 and 1.71 for predicting no change", "least_change_taken_as_resolved": "0.8 eV"}}, "failed": {"a barrier's change between two metals on one substrate": "an error of 0.44 eV, against a bar of 0.40 and 0.38 for predicting no change", "work of separation": "an error in a change of 1.04 J/m², against a bar of 0.45 and 0.54 for predicting no change"}}, "known_limit": "Against measurements of liquid metals on crystals with a gap, this method's works of separation did worse than predicting no change. They are those of ideal, clean faces, and can be many times the measured ones, above all on diamond, SiC and nitrides. Our DFT code often warns that a k-mesh, which is shifted off Γ, lacks the crystal's symmetry. For 107 bulk crystals with that warning, the HSE06 gaps were within 0.1 eV of VASP's. Its effect on the slabs is untested.", "warnings": ["r²SCAN often makes a magnetic metal's moments too large, as it may FeNi's.", "Nothing tests how far the two crystals would react in time, or whether this interface could be grown. Other faces, endings or oxygen contents can give very different values."], "caution": "Some of these results are doubtful; see the notes after them.", "substrate": {"formula": "Ba2ZnN2", "space_group": "I4/mmm", "lattice_lengths_A": [4.146, 4.146, 12.914], "face": "(001)", "cells_in_the_ending": 1, "outer_planes_before_relaxing": "BaN, Zn at 2.0 Å", "on_the_relaxed_bare_face": "each element's outermost atom lies at a depth of 0.0 Å for Ba, 0.3 Å for N and 2.1 Å for Zn", "hse06_gap_eV": 1.18, "r2scan_rvv10_gap_without_spin_orbit_coupling_eV": 0.67, "spin_orbit_coupling_included": true, "bare_ionisation_energy_eV": 1.93, "bare_electron_affinity_eV": 0.75}, "film": {"formula": "FeNi", "space_group": "P4/mmm", "lattice_lengths_A": [2.498, 2.498, 3.536], "face": "(001)", "cells_in_the_ending": 1, "outer_planes_before_relaxing": "Ni, Fe at 1.8 Å", "on_the_relaxed_bare_face": "each element's outermost atom lies at a depth of 0.0 Å for Ni and 1.5 Å for Fe", "note": "The lattice lengths are the unstrained crystal's, and the bare levels the strained film's.", "bare_work_function_eV": 4.47}, "fit": "5 cells of FeNi(001) on 2 of Ba₂ZnN₂(001), with [2-10] along [1-10], in 34.4 Å² and 80 atoms; the film is strained by +5.0% and +5.0% in the plane and −5.5% along its normal", "values": {"electron_barrier_eV": 0.94, "hole_barrier_eV": 0.25, "work_of_separation_J_per_m2": 0.98, "shortest_distance_across_A": 3.08, "interface_dipole_eV": 2.79}, "standard_errors": {"electron_barrier_eV": 0.2, "hole_barrier_eV": 0.2, "interface_dipole_eV": 0.2}, "definitions": {"electron_barrier_eV": "The substrate's conduction edge less the Fermi level.", "hole_barrier_eV": "The Fermi level less the substrate's valence edge.", "work_of_separation_J_per_m2": "The energy to part the interface into two relaxed slabs, with the film still strained.", "shortest_distance_across_A": "The shortest distance between an atom of the substrate and one of the film.", "interface_dipole_eV": "How far joining raises the film's levels against the substrate's, from where a common vacuum level puts them.", "standard_errors": "Rough allowances for tied endings, a field in a slab, charge in r²SCAN's bands or a semimetal's gap on the k-mesh. They aren't statistical, and leave out the method's own error."}, "search": ["the learned potential PET-MAD, with D3's dispersion, relaxed 32 placings of 2 pairs of endings, and has a work of separation of 0.85 J/m² for this one", "Ba₂ZnN₂ ends, before relaxing and in one cell of its face, in BaN, Zn at 2.0 Å", "FeNi ends, before relaxing and in one cell of its face, in Ni, Fe at 1.8 Å", "the potential has no spin, and was given Cr in place of Fe", "in the search, magnetic FeNi kept its bulk's structure throughout"], "other_endings": ["in the same DFT with FeNi ending in Fe, Ni at 1.8 Å, which ranks 0.17 J/m² behind: electron barrier 0.96 eV, hole barrier 0.22 eV, dipole +2.92 eV and work of separation 0.92 J/m², with a bare work function of 4.63 eV for FeNi and Fe–Ba nearest across (its joined cell's furthest atom, of N, moved 0.77 Å; less sure, for charge in r²SCAN's own bands, states deep in a bare slab's gap and an unsettled relaxation)"], "bonding": "shortest distance across 3.08 Å (Ni–Ba, the film's atom first); contacts within 1.17 times their covalent radii and 0.7 Å of both atoms' shortest: Ni–Ba 14.5 per nm² at 3.08–3.56 Å", "magnetism": ["bulk FeNi is ferromagnetic, with 2.9 µB on Fe and 0.7 µB on Ni and 3.5 µB for each formula unit, which came lowest from 10 collinear starts in VASP's r²SCAN before it was relaxed, by 135 meV for each magnetic atom; longer and non-collinear orders weren't tried, and the real crystal's may differ", "in our DFT code's spheres, which differ from VASP's, its magnetic atoms nearest the interface have 0.7 to 0.8 µB on Ni, against 0.9 µB on Ni at the bare face; inside the slab they have 0.8 µB on Ni and 3.0 µB on Fe", "with spins started as in the bulk, the joined cell has 75.2 µB, and its parts 75.0"], "moments_of_the_structures_atoms_bohr_magnetons": [0.0, -0.0, 0.0, 0.0, 0.0, 0.0, -0.0, 0.0, 0.0, -0.0, 0.0, 0.0, 0.0, 0.01, 0.0, 0.0, 0.09, 0.01, 0.1, -0.0, 0.0, -0.0, 0.0, 0.0, 0.0, 0.0, -0.0, 0.0, 0.0, -0.0, 0.0, 0.0, 0.0, 0.01, 0.0, 0.0, 0.09, 0.01, 0.1, 0.0, 3.15, 0.85, 3.03, 0.85, 3.03, 0.87, 2.97, 0.82, 3.15, 0.85, 3.03, 0.85, 3.03, 0.87, 3.06, 0.83, 3.15, 0.85, 3.03, 0.85, 3.03, 0.87, 3.07, 0.82, 3.15, 0.85, 3.03, 0.85, 3.03, 0.87, 3.07, 0.82, 3.15, 0.86, 3.03, 0.85, 3.03, 0.87, 3.07, 0.72], "structure": {"cell_A": [[4.146, 4.146, 0.0], [-4.146, 4.146, 0.0], [0.0, 0.0, 51.84]], "symbols": "Ba N Zn N Ba Ba N Zn N Ba Ba N Zn N Ba Ba N Zn N Ba Ba N Zn N Ba Ba N Zn N Ba Ba N Zn N Ba Ba N Zn N Ba Fe Ni Fe Ni Fe Ni Fe Ni Fe Ni Fe Ni Fe Ni Fe Ni Fe Ni Fe Ni Fe Ni Fe Ni Fe Ni Fe Ni Fe Ni Fe Ni Fe Ni Fe Ni Fe Ni Fe Ni", "substrate_atoms": 40, "positions_from_the_learned_potential_A": [[-4.14, 4.14, 6.74], [-2.06, 6.22, 7.12], [-2.07, 6.22, 8.93], [2.07, 2.08, 10.75], [4.14, 4.14, 10.89], [2.07, 2.07, 13.32], [4.15, 4.15, 13.5], [0.0, 0.0, 15.33], [0.0, 0.0, 17.15], [2.07, 2.07, 17.33], [0.0, 0.0, 19.78], [2.07, 2.07, 19.96], [2.07, 2.07, 21.78], [2.07, 2.07, 23.61], [4.15, 4.15, 23.79], [2.07, 2.1, 26.27], [0.0, 8.17, 26.33], [-0.01, 0.19, 28.12], [-0.04, 0.75, 29.82], [2.04, 2.36, 30.4], [0.01, 4.14, 6.74], [-2.06, 2.07, 7.12], [-2.07, 2.07, 8.93], [-2.08, 2.08, 10.75], [-0.0, 4.14, 10.89], [-2.07, 2.07, 13.32], [-0.0, 4.15, 13.5], [0.0, 4.15, 15.33], [0.0, 4.15, 17.15], [2.07, 6.22, 17.33], [0.0, 4.15, 19.78], [2.07, 6.22, 19.96], [-2.07, 2.07, 21.78], [-2.07, 2.07, 23.61], [-0.0, 4.15, 23.79], [-2.07, 2.1, 26.26], [0.0, 4.02, 26.33], [-0.01, 4.34, 28.12], [-0.04, 4.9, 29.81], [-2.1, 2.37, 30.41], [-2.05, 2.49, 45.1], [-2.88, 4.15, 43.43], [-2.05, 2.49, 41.76], [-2.88, 4.15, 40.09], [-2.05, 2.49, 38.42], [-2.88, 4.15, 36.75], [-2.05, 2.49, 35.08], [-2.88, 4.15, 33.4], [0.43, 1.67, 45.1], [-0.39, 3.32, 43.43], [0.43, 1.67, 41.76], [-0.39, 3.32, 40.09], [0.43, 1.67, 38.42], [-0.39, 3.32, 36.75], [0.43, 1.67, 35.08], [-0.39, 3.32, 33.4], [1.26, 4.15, 45.1], [0.43, 5.81, 43.43], [1.26, 4.15, 41.76], [0.43, 5.81, 40.09], [1.26, 4.15, 38.42], [0.43, 5.81, 36.75], [1.26, 4.15, 35.08], [0.43, 5.81, 33.4], [-0.39, 7.47, 45.1], [2.92, 4.98, 43.43], [-0.39, 7.47, 41.76], [2.92, 4.98, 40.09], [-0.39, 7.47, 38.42], [2.92, 4.98, 36.75], [-0.39, 7.47, 35.08], [2.92, 4.98, 33.4], [-1.22, 4.98, 45.1], [2.09, 2.49, 43.43], [-1.22, 4.98, 41.76], [2.09, 2.49, 40.09], [-1.22, 4.98, 38.42], [2.09, 2.49, 36.75], [-1.22, 4.98, 35.08], [2.09, 2.49, 33.4]], "relaxed_positions_A": [[-4.14, 4.14, 6.74], [-2.06, 6.22, 7.12], [-2.07, 6.22, 8.93], [2.07, 2.08, 10.75], [4.14, 4.14, 10.89], [2.07, 2.07, 13.32], [4.15, 4.15, 13.5], [0.0, 0.0, 15.33], [0.0, 0.0, 17.15], [2.07, 2.07, 17.33], [0.0, 0.0, 19.78], [2.07, 2.07, 19.96], [2.07, 2.07, 21.78], [2.07, 2.07, 23.61], [4.15, 4.15, 23.79], [2.07, 2.1, 26.28], [0.0, 8.21, 26.37], [-0.01, 0.17, 28.18], [-0.04, 0.67, 29.9], [2.05, 2.35, 30.48], [0.01, 4.14, 6.74], [-2.06, 2.07, 7.12], [-2.07, 2.07, 8.93], [-2.08, 2.08, 10.75], [-0.0, 4.14, 10.89], [-2.07, 2.07, 13.32], [0.0, 4.15, 13.5], [0.0, 4.15, 15.33], [0.0, 4.15, 17.15], [2.07, 6.22, 17.33], [0.0, 4.15, 19.78], [2.07, 6.22, 19.96], [-2.07, 2.07, 21.78], [-2.07, 2.07, 23.61], [0.0, 4.15, 23.79], [-2.08, 2.1, 26.28], [0.0, 4.06, 26.37], [-0.01, 4.32, 28.18], [-0.03, 4.82, 29.9], [-2.09, 2.35, 30.47], [-2.05, 2.49, 45.04], [-2.88, 4.14, 43.37], [-2.05, 2.49, 41.69], [-2.88, 4.14, 40.02], [-2.05, 2.49, 38.35], [-2.88, 4.15, 36.69], [-2.05, 2.48, 34.96], [-2.89, 4.17, 33.42], [0.43, 1.66, 45.04], [-0.4, 3.31, 43.37], [0.43, 1.66, 41.69], [-0.4, 3.31, 40.02], [0.43, 1.66, 38.35], [-0.39, 3.31, 36.69], [0.37, 1.65, 35.0], [-0.36, 3.32, 33.41], [1.26, 4.14, 45.04], [0.43, 5.8, 43.37], [1.26, 4.14, 41.69], [0.43, 5.8, 40.02], [1.26, 4.14, 38.35], [0.43, 5.81, 36.69], [1.26, 4.2, 35.0], [0.4, 5.8, 33.43], [-0.4, 7.46, 45.04], [2.92, 4.97, 43.37], [-0.4, 7.46, 41.69], [2.92, 4.97, 40.02], [-0.4, 7.46, 38.35], [2.91, 4.97, 36.69], [-0.34, 7.46, 35.01], [2.93, 4.93, 33.42], [-1.23, 4.97, 45.04], [2.09, 2.49, 43.37], [-1.23, 4.97, 41.69], [2.09, 2.49, 40.02], [-1.23, 4.97, 38.35], [2.09, 2.49, 36.64], [-1.23, 4.91, 35.0], [2.09, 2.49, 33.56]], "largest_force_eV_per_A": 0.316}, "notes_on_the_results": {"warnings": ["Alone, the slab of Ba₂ZnN₂ has states deep in its gap, as a face that isn't fully reconstructed does. Its bare levels, the dipole and the work may therefore be far from a real surface's, and so may the line-up where the crystals hardly bond.", "The Fermi level has reached r²SCAN's own valence band, whose carriers hold it back, so the barriers are less sure. The edges are read just behind the relaxed atoms.", "Relaxation hadn't settled in the joined cell (0.32 eV/Å)."]}, "run_times": ["structure search with the learned potential PET-MAD and D3 (80 atoms): 148 s on 16 vCPUs (AMD EPYC).", "r²SCAN+rVV10 potentials and edges of a bulk crystal in our DFT code (5 atoms): 5 s on 16 vCPUs (AMD EPYC).", "HSE06 band edges of a bulk crystal in our DFT code (5 atoms): 9 s on 16 vCPUs (Intel Xeon).", "r²SCAN+rVV10 relaxation of a slab in our DFT code, 7 runs (40 to 80 atoms): 397 to 30,513 s each on 16 vCPUs (AMD EPYC, Intel Xeon).", "r²SCAN+rVV10 single point of a slab in our DFT code, 2 runs (80 atoms): 2,257 to 4,036 s each on 60 vCPUs (Intel Xeon).", "r²SCAN+rVV10 single point of a slab in our DFT code (40 atoms): 184 s on 16 vCPUs (AMD EPYC).", "r²SCAN+rVV10 relaxation of a slab in our DFT code, 2 runs (40 atoms): 121 to 207 s each on 16 vCPUs (Intel Xeon).", "r²SCAN+rVV10 single point of a slab in our DFT code, 2 runs (40 atoms): 16 to 359 s each on 16 vCPUs (AMD EPYC, Intel Xeon)."]}